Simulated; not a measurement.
{"material": "R-3m KTbS₂(10-14) on Fd-3m ZnGa₂O₄(100)", "family": "junctions of semiconductors and insulators", "design": {"substrate": "ZnGa2O4", "film": "KTbS2", "fit": 1}, "method": "One abrupt interface between two stoichiometric slabs in vacuum, at 0 K, with the film strained to the substrate. Indices are on the axes of each space group's standard setting. Each crystal was relaxed beforehand in r²SCAN+rVV10 in VASP. The learned potential PET-MAD ranked its faces and endings, and with D3 chose the arrangement, and but for magnetic metals and some other magnets set the film's thinning and inner displacements and each slab's far face, which DFT holds as they are. r²SCAN+rVV10 in our DFT code (PAW, 480 eV, dipole correction) relaxed up to 6 Å on each side of the interface, and the same atoms of each slab alone, for up to three pairs of endings. The values are those of the pair with the highest work of separation less the cost of its two cuts, which is the potential's less what the bare slabs gain in DFT. A further search with PET-MAD and D3 then tried ZnGa₂O₄(100) ending in a chessboard of its tetrahedral cations, which needs a doubled cell. Its best pair of endings was relaxed in the same way, with its next if that was within 0.5 J/m², unless the potential put them over 1.5 J/m² behind the first search's best. They're ranked against single points of the first search's leading pair on that build, whose relaxed bare film they use where they share it. In that ranking the cuts' costs are from the bare slabs' DFT energies, with the potential's allowance for one face of a slab having relaxed more than the other. Any lead of under 0.4 J/m² then counts as a tie. Band edges are those of the unstrained bulk crystals in HSE06, plus any spin–orbit shift, lined up by the atoms' potentials in each slab's middle, and followed to the interface along any field there. The spin–orbit shifts of ZnGa₂O₄ and KTbS₂ are from r²SCAN in VASP. For ZnGa₂O₄, VASP's first run ended with a residual of over 0.02 in its density, so the shifts are a second's, which left the kinetic energy's density unmixed.", "check_against_measurements": {"summary": "The valence offsets were compared with published measurements on 103 pairs, whatever face was measured, and the conduction offsets on 40, many of them derived from measured gaps. They were 0.91 and 0.93 eV off (root mean square). Half of the valence offsets were within 0.38 eV, but 19 missed by over 1 eV, and the worst by 3.9 eV. Sorted afterwards, those with a face that is said to be made neutral by a partly filled plane, or with a warning of a field, did no better than predicting no change, and those with a gap of over 6 eV were about 1.2 eV off. The work and the dipole are unchecked. About a fifth of the library was added after this comparison: most of its magnets, ordered alloys and semimetals, every crystal of over 24 atoms, and those with Pr, Nd or a noble gas.", "properties": {"valence offset": {"bar": "missed, with a mean error in a change of 0.92 eV, against a bar of 0.35 and 1.76 for predicting no change", "least_change_taken_as_resolved": "0.95 eV"}, "conduction offset": {"bar": "missed, with a mean error in a change of 0.70 eV, against a bar of 0.35 and 1.42 for predicting no change", "least_change_taken_as_resolved": "0.95 eV"}}}, "known_limit": "Our DFT code often warns that a k-mesh, which is shifted off Γ, lacks the crystal's symmetry. For 107 bulk crystals with that warning, the HSE06 gaps were within 0.1 eV of VASP's. Its effect on the slabs is untested.", "warnings": ["Nothing tests how far the two crystals would react in time, or whether this interface could be grown. Other faces, endings or oxygen contents can give very different values."], "caution": "Some of these results are doubtful; see the notes after them.", "substrate": {"formula": "ZnGa2O4", "space_group": "Fd-3m", "lattice_lengths_A": [8.322, 8.322, 8.322], "face": "(100)", "cells_in_the_ending": 2, "outer_planes_before_relaxing": "Zn, Ga₄O₈ at 1.0 Å, Zn₂ at 2.1 Å", "on_the_relaxed_bare_face": "each element's outermost atom lies at a depth of 0.0 Å for Zn, 0.3 Å for O and 0.5 Å for Ga", "hse06_gap_eV": 4.41, "r2scan_rvv10_gap_without_spin_orbit_coupling_eV": 3.21, "spin_orbit_coupling_included": true, "bare_ionisation_energy_eV": 7.66, "bare_electron_affinity_eV": 3.24}, "film": {"formula": "KTbS2", "space_group": "R-3m", "lattice_lengths_A": [4.038, 4.038, 21.829], "face": "(10-14)", "cells_in_the_ending": 1, "outer_planes_before_relaxing": "KTbS, S at 0.4 Å, KTbS at 3.1 Å", "on_the_relaxed_bare_face": "each element's outermost atom lies at a depth of 0.0 Å for K, 0.0 Å for S and 0.4 Å for Tb", "note": "The lattice lengths are the unstrained crystal's, and the bare levels the strained film's.", "hse06_gap_eV": 3.14, "r2scan_rvv10_gap_without_spin_orbit_coupling_eV": 2.58, "spin_orbit_coupling_included": true, "bare_ionisation_energy_eV": 5.36, "bare_electron_affinity_eV": 2.22}, "fit": "2 cells of KTbS₂(10-14) on 2 of ZnGa₂O₄(100), with [20-2-1] along [001], in 69.3 Å² and 182 atoms; the film is strained by +3.0% and −3.7% in the plane and +0.5% along its normal", "values": {"valence_offset_eV": 2.29, "conduction_offset_eV": 1.01, "work_of_separation_J_per_m2": null, "shortest_distance_across_A": 2.17, "interface_dipole_eV": null, "alignment": "staggered (type II), with the lower conduction edge in ZnGa₂O₄ and the higher valence edge in KTbS₂"}, "standard_errors": {"work_of_separation_J_per_m2": null, "valence_offset_eV": 0.32, "conduction_offset_eV": 0.32, "interface_dipole_eV": null, "shortest_distance_across_A": 0.01}, "definitions": {"valence_offset_eV": "The film's valence edge less the substrate's.", "conduction_offset_eV": "The film's conduction edge less the substrate's.", "work_of_separation_J_per_m2": "The energy to part the interface into two relaxed slabs, with the film still strained.", "shortest_distance_across_A": "The shortest distance between an atom of the substrate and one of the film.", "interface_dipole_eV": "How far joining raises the film's levels against the substrate's, from where a common vacuum level puts them.", "standard_errors": "Rough allowances for tied endings, a field in a slab, charge in r²SCAN's bands or a semimetal's gap on the k-mesh. They aren't statistical, and leave out the method's own error."}, "search": ["ZnGa₂O₄(100) is made neutral by a partly filled outer plane, and ends, before relaxing and in 2 cells of its face, in Zn, Ga₄O₈ at 1.0 Å, Zn₂ at 2.1 Å", "KTbS₂ ends, before relaxing and in one cell of its face, in KTbS, S at 0.4 Å, KTbS at 3.1 Å", "the potential has no spin, and was given Y in place of Tb"], "other_endings": null, "bonding": "shortest distance across 2.17 Å (S–Zn, the film's atom first); contacts within 1.17 times their covalent radii and 0.7 Å of both atoms' shortest: S–Zn 1.4 per nm² at 2.17 Å, Tb–O 2.9 per nm² at 2.32–2.92 Å, K–O 1.4 per nm² at 2.75 Å, K–Ga 2.9 per nm² at 3.58–3.75 Å", "structure": {"cell_A": [[5.885, 5.885, 0.0], [-5.885, 5.885, 0.0], [0.0, 0.0, 51.2]], "symbols": "Zn O O O O Ga Ga Ga Ga O O O O Zn Zn O O O O Ga Ga Ga Ga O O O O Zn Zn O O O O Ga Ga Ga Ga O O O O Zn Zn O O O O Ga Ga Ga Ga O O O O Zn Zn O O O O Ga Ga Ga Ga O O O O Zn Zn O O O O Ga Ga Ga Ga O O O O Zn Zn O O O O Ga Ga Ga Ga O O O O Zn Zn O O O O Ga Ga Ga Ga O O O O Zn Zn O O O O Ga Ga Ga Ga O O O O Zn S K Tb S S K Tb S S K Tb S S K Tb S S K Tb S S K Tb S S K Tb S S K Tb S S K Tb S S K Tb S S K Tb S S K Tb S S K Tb S S K Tb S", "substrate_atoms": 126, "positions_from_the_learned_potential_A": [[-0.0, 5.88, 6.62], [-2.87, 4.22, 6.93], [-2.87, 7.55, 6.93], [2.87, 4.22, 6.93], [2.87, 7.55, 6.93], [1.55, 2.85, 7.16], [-1.55, 2.85, 7.16], [1.55, 8.92, 7.17], [-1.55, 8.92, 7.17], [0.0, 7.61, 6.99], [-0.0, 4.16, 6.98], [0.0, 1.7, 7.15], [-0.0, 10.07, 7.16], [-2.98, 5.88, 7.93], [2.98, 5.88, 7.93], [-1.33, 2.96, 9.1], [1.33, 8.81, 9.1], [-1.33, 8.81, 9.1], [1.32, 2.96, 9.1], [0.0, 4.38, 9.19], [-0.0, 1.44, 9.08], [0.0, 10.33, 9.08], [0.0, 7.38, 9.19], [-4.53, 5.88, 9.2], [-1.31, 5.88, 9.16], [1.31, 5.88, 9.16], [4.53, 5.88, 9.2], [2.94, 8.83, 10.2], [-2.94, 8.83, 10.2], [0.0, 7.2, 11.13], [-0.0, 10.44, 11.09], [0.0, 1.33, 11.09], [0.0, 4.57, 11.13], [4.42, 5.88, 11.19], [1.48, 5.88, 11.19], [-1.48, 5.88, 11.19], [-4.42, 5.88, 11.19], [-2.94, 4.56, 11.3], [2.94, 7.21, 11.3], [2.94, 4.56, 11.3], [-2.94, 7.21, 11.3], [0.0, 8.83, 12.23], [0.0, 2.94, 12.23], [1.61, 5.88, 13.18], [-1.61, 5.88, 13.18], [-4.28, 5.88, 13.18], [4.28, 5.88, 13.18], [2.94, 7.36, 13.27], [2.94, 4.41, 13.27], [-2.94, 7.36, 13.27], [-2.94, 4.41, 13.27], [-1.61, 8.83, 13.37], [1.61, 8.83, 13.37], [-1.61, 2.94, 13.37], [1.61, 2.94, 13.37], [0.0, 5.88, 14.32], [0.0, 0.0, 14.32], [-2.94, 4.28, 15.26], [-2.94, 7.49, 15.26], [2.94, 4.28, 15.26], [2.94, 7.49, 15.26], [1.47, 2.94, 15.36], [-1.47, 2.94, 15.36], [1.47, 8.83, 15.36], [-1.47, 8.83, 15.36], [-0.0, 7.49, 15.45], [0.0, 4.28, 15.45], [0.0, 1.61, 15.45], [0.0, 10.16, 15.45], [-2.94, 5.88, 16.4], [2.94, 5.88, 16.4], [-1.34, 2.94, 17.34], [1.34, 8.83, 17.34], [-1.34, 8.83, 17.34], [1.34, 2.94, 17.34], [0.0, 4.41, 17.44], [0.0, 1.47, 17.44], [0.0, 10.3, 17.44], [0.0, 7.36, 17.44], [-4.55, 5.88, 17.53], [-1.34, 5.88, 17.53], [1.34, 5.88, 17.53], [4.55, 5.88, 17.53], [-2.94, 2.94, 18.48], [2.94, 2.94, 18.48], [0.02, 7.21, 19.43], [0.01, 10.43, 19.44], [-0.02, 1.32, 19.43], [-0.01, 4.54, 19.44], [4.42, 5.85, 19.5], [1.46, 5.85, 19.5], [-1.47, 5.89, 19.51], [-4.42, 5.9, 19.51], [-2.95, 4.54, 19.62], [2.94, 7.2, 19.56], [2.94, 4.56, 19.64], [-2.94, 7.22, 19.6], [0.03, 8.81, 20.54], [-0.02, 2.92, 20.55], [1.62, 5.93, 21.55], [-1.59, 5.92, 21.5], [-4.29, 5.9, 21.49], [4.25, 5.92, 21.55], [2.93, 7.38, 21.44], [2.94, 4.45, 21.65], [-2.93, 7.37, 21.57], [-2.95, 4.44, 21.56], [-1.59, 8.86, 21.65], [1.62, 8.78, 21.76], [-1.66, 2.89, 21.7], [1.64, 2.96, 21.61], [0.0, 5.96, 22.7], [-0.01, 0.01, 22.7], [-2.94, 4.37, 23.45], [-2.92, 7.53, 23.63], [2.94, 4.17, 23.63], [2.97, 8.0, 24.46], [1.39, 3.0, 23.54], [-1.4, 2.98, 23.64], [1.43, 8.89, 23.74], [-1.39, 8.91, 23.57], [-0.02, 7.62, 23.78], [-0.02, 4.3, 23.78], [0.02, 1.7, 23.63], [0.04, 10.25, 24.04], [-2.92, 5.91, 24.54], [-1.38, 6.73, 44.58], [-4.55, 6.52, 44.57], [-1.67, 9.39, 44.18], [1.13, 9.25, 44.19], [1.34, 6.52, 41.55], [-1.79, 6.33, 41.46], [1.2, 9.31, 41.46], [-4.89, 6.17, 41.26], [1.15, 9.27, 38.69], [-1.97, 9.09, 38.5], [-4.91, 6.15, 38.5], [-2.15, 5.97, 38.3], [-1.98, 3.2, 35.74], [0.79, 8.9, 35.54], [-2.16, 5.96, 35.54], [-2.33, 8.73, 35.34], [-2.17, 5.95, 32.78], [-5.29, 5.78, 32.58], [-2.34, 8.72, 32.58], [0.42, 8.54, 32.38], [0.57, 5.74, 29.85], [-2.54, 5.56, 29.64], [0.4, 8.51, 29.59], [0.2, 11.26, 29.37], [0.38, 8.51, 26.9], [-2.8, 8.36, 26.78], [0.08, 11.23, 26.57], [-2.98, 5.24, 26.62], [1.56, 3.79, 44.58], [-1.6, 3.57, 44.57], [1.27, 6.45, 44.18], [4.07, 6.31, 44.19], [-1.6, 9.46, 41.55], [1.15, 3.38, 41.46], [4.14, 6.37, 41.46], [-1.95, 3.23, 41.26], [4.09, 6.32, 38.69], [0.97, 6.15, 38.5], [-1.97, 3.21, 38.5], [0.8, 3.03, 38.3], [-4.92, 6.14, 35.74], [3.73, 5.96, 35.54], [0.79, 3.02, 35.54], [0.61, 5.79, 35.34], [0.78, 3.01, 32.78], [-2.34, 2.83, 32.58], [0.6, 5.78, 32.58], [3.37, 5.6, 32.38], [-2.38, 8.68, 29.87], [0.37, 2.63, 29.62], [3.34, 5.57, 29.63], [3.14, 8.33, 29.47], [3.3, 5.49, 26.93], [0.28, 5.43, 26.21], [3.18, 8.19, 26.69], [-0.02, 2.22, 26.61]], "relaxed_positions_A": [[-0.0, 5.88, 6.62], [-2.87, 4.22, 6.93], [-2.87, 7.55, 6.93], [2.87, 4.22, 6.93], [2.87, 7.55, 6.93], [1.55, 2.85, 7.16], [-1.55, 2.85, 7.16], [1.55, 8.92, 7.17], [-1.55, 8.92, 7.17], [0.0, 7.61, 6.99], [-0.0, 4.16, 6.98], [0.0, 1.7, 7.15], [-0.0, 10.07, 7.16], [-2.98, 5.88, 7.93], [2.98, 5.88, 7.93], [-1.33, 2.96, 9.1], [1.33, 8.81, 9.1], [-1.33, 8.81, 9.1], [1.32, 2.96, 9.1], [0.0, 4.38, 9.19], [-0.0, 1.44, 9.08], [0.0, 10.33, 9.08], [0.0, 7.38, 9.19], [-4.53, 5.88, 9.2], [-1.31, 5.88, 9.16], [1.31, 5.88, 9.16], [4.53, 5.88, 9.2], [2.94, 8.83, 10.2], [-2.94, 8.83, 10.2], [0.0, 7.2, 11.13], [-0.0, 10.44, 11.09], [0.0, 1.33, 11.09], [0.0, 4.57, 11.13], [4.42, 5.88, 11.19], [1.48, 5.88, 11.19], [-1.48, 5.88, 11.19], [-4.42, 5.88, 11.19], [-2.94, 4.56, 11.3], [2.94, 7.21, 11.3], [2.94, 4.56, 11.3], [-2.94, 7.21, 11.3], [0.0, 8.83, 12.23], [0.0, 2.94, 12.23], [1.61, 5.88, 13.18], [-1.61, 5.88, 13.18], [-4.28, 5.88, 13.18], [4.28, 5.88, 13.18], [2.94, 7.36, 13.27], [2.94, 4.41, 13.27], [-2.94, 7.36, 13.27], [-2.94, 4.41, 13.27], [-1.61, 8.83, 13.37], [1.61, 8.83, 13.37], [-1.61, 2.94, 13.37], [1.61, 2.94, 13.37], [0.0, 5.88, 14.32], [0.0, 0.0, 14.32], [-2.94, 4.28, 15.26], [-2.94, 7.49, 15.26], [2.94, 4.28, 15.26], [2.94, 7.49, 15.26], [1.47, 2.94, 15.36], [-1.47, 2.94, 15.36], [1.47, 8.83, 15.36], [-1.47, 8.83, 15.36], [0.0, 7.49, 15.45], [0.0, 4.28, 15.45], [0.0, 1.61, 15.45], [0.0, 10.16, 15.45], [-2.94, 5.88, 16.4], [2.94, 5.88, 16.4], [-1.34, 2.94, 17.34], [1.34, 8.83, 17.34], [-1.34, 8.83, 17.34], [1.34, 2.94, 17.34], [0.0, 4.41, 17.44], [0.0, 1.47, 17.44], [0.0, 10.3, 17.44], [0.0, 7.36, 17.44], [-4.55, 5.88, 17.53], [-1.34, 5.88, 17.53], [1.34, 5.88, 17.53], [4.55, 5.88, 17.53], [-2.94, 2.94, 18.48], [2.94, 2.94, 18.48], [0.02, 7.21, 19.41], [0.01, 10.42, 19.42], [-0.02, 1.33, 19.41], [-0.01, 4.54, 19.43], [4.42, 5.85, 19.52], [1.46, 5.85, 19.51], [-1.47, 5.89, 19.52], [-4.42, 5.9, 19.52], [-2.95, 4.54, 19.61], [2.94, 7.2, 19.55], [2.94, 4.56, 19.62], [-2.94, 7.22, 19.59], [0.03, 8.81, 20.55], [-0.02, 2.92, 20.57], [1.62, 5.93, 21.53], [-1.59, 5.92, 21.48], [-4.3, 5.9, 21.48], [4.25, 5.92, 21.53], [2.93, 7.38, 21.45], [2.94, 4.45, 21.66], [-2.94, 7.37, 21.58], [-2.95, 4.44, 21.57], [-1.59, 8.86, 21.64], [1.62, 8.78, 21.75], [-1.67, 2.9, 21.68], [1.63, 2.96, 21.6], [-0.0, 5.96, 22.71], [-0.0, 0.0, 22.72], [-2.95, 4.39, 23.45], [-2.93, 7.52, 23.6], [2.94, 4.17, 23.61], [2.97, 7.99, 24.42], [1.39, 2.99, 23.55], [-1.4, 2.98, 23.65], [1.43, 8.89, 23.74], [-1.38, 8.91, 23.57], [-0.02, 7.61, 23.76], [-0.03, 4.3, 23.76], [0.02, 1.7, 23.58], [0.04, 10.22, 23.97], [-2.9, 5.91, 24.56], [-1.36, 6.75, 44.62], [-4.52, 6.53, 44.61], [-1.65, 9.41, 44.22], [1.15, 9.27, 44.23], [1.37, 6.54, 41.59], [-1.77, 6.34, 41.5], [1.22, 9.33, 41.5], [-4.87, 6.19, 41.3], [1.17, 9.28, 38.73], [-1.95, 9.11, 38.54], [-4.89, 6.17, 38.54], [-2.12, 5.99, 38.34], [-1.96, 3.21, 35.78], [0.81, 8.92, 35.58], [-2.13, 5.98, 35.58], [-2.31, 8.75, 35.38], [-2.14, 5.97, 32.82], [-5.26, 5.79, 32.62], [-2.32, 8.74, 32.62], [0.45, 8.56, 32.42], [0.59, 5.76, 29.84], [-2.51, 5.58, 29.71], [0.42, 8.51, 29.64], [0.24, 11.3, 29.4], [0.42, 8.55, 26.88], [-2.76, 8.38, 26.83], [0.13, 11.29, 26.69], [-2.91, 5.26, 26.63], [1.58, 3.81, 44.62], [-1.58, 3.59, 44.61], [1.29, 6.47, 44.22], [4.1, 6.32, 44.23], [-1.58, 9.48, 41.59], [1.17, 3.4, 41.5], [4.16, 6.39, 41.5], [-1.93, 3.24, 41.3], [4.11, 6.34, 38.73], [0.99, 6.17, 38.54], [-1.95, 3.22, 38.54], [0.82, 3.05, 38.34], [-4.9, 6.16, 35.78], [3.75, 5.98, 35.58], [0.81, 3.04, 35.58], [0.63, 5.8, 35.38], [0.8, 3.03, 32.82], [-2.32, 2.85, 32.62], [0.62, 5.79, 32.62], [3.39, 5.62, 32.42], [-2.35, 8.7, 29.87], [0.4, 2.66, 29.66], [3.34, 5.58, 29.68], [3.17, 8.35, 29.48], [3.34, 5.52, 26.93], [0.32, 5.47, 26.22], [3.2, 8.21, 26.72], [0.03, 2.28, 26.56]], "largest_force_eV_per_A": 0.058}, "notes_on_the_results": {"warnings": ["ZnGa₂O₄'s bare levels, and so the dipole, are those of its partly filled plane, and may be far from a real surface's. So may the line-up, where the crystals hardly bond.", "The 4f electrons of Tb are held in the core, as for a trivalent atom. The earlier build, which ran the first search's pairs and any first HSE06 run, had pslibrary's PAW files with an added f projector that was set by agreement with VASP.", "Another arrangement ties with the reported one, so its values could have come first.", "The comparison with measurements was made on an earlier build than this pair's runs, and wasn't repeated on theirs."], "why_null": "Values of work_of_separation_J_per_m2, other_endings and interface_dipole_eV that aren't known to be sound are left out."}, "run_times": ["structure search with the learned potential PET-MAD and D3 (182 atoms): 1,013 s on 16 vCPUs (AMD EPYC).", "r²SCAN+rVV10 potentials and edges of a bulk crystal in our DFT code, 2 runs (4 to 14 atoms): 4 s each on 16 vCPUs (AMD EPYC).", "HSE06 band edges of a bulk crystal in our DFT code (14 atoms): 18 s on 16 vCPUs (Intel Xeon).", "HSE06 band edges of a bulk crystal in our DFT code (4 atoms): 38 s on 16 vCPUs (Intel Xeon).", "r²SCAN+rVV10 relaxation of a slab in our DFT code, 5 runs (56 to 182 atoms): 69 to 475 s each on 16 vCPUs (Intel Xeon).", "r²SCAN+rVV10 single point of a slab in our DFT code, 2 runs (182 atoms): 195 to 279 s each on 60 vCPUs (Intel Xeon).", "r²SCAN+rVV10 single point of a slab in our DFT code, 3 runs (56 to 126 atoms): 63 to 274 s each on 16 vCPUs (AMD EPYC, Intel Xeon).", "structure search with the learned potential PET-MAD and D3 (182 atoms): 498 s on 16 vCPUs (AMD EPYC).", "r²SCAN+rVV10 single point of a slab in our DFT code, 2 runs (182 atoms): 187 to 193 s each on 32 vCPUs (AMD EPYC, Intel Xeon).", "r²SCAN+rVV10 single point of a slab in our DFT code, 2 runs (126 atoms): 83 to 126 s each on 16 vCPUs (AMD EPYC, Intel Xeon).", "r²SCAN+rVV10 single point of a slab in our DFT code (56 atoms): 74 s on 8 vCPUs (AMD EPYC).", "potentials and band edges of a bulk crystal in our DFT code, in r²SCAN+rVV10, 2 runs (4 to 14 atoms): 5 to 8 s each on 16 vCPUs (AMD EPYC, Intel Xeon).", "r²SCAN+rVV10 relaxation of a slab in our DFT code, 2 runs (126 to 182 atoms): 133 to 437 s each on 16 vCPUs (AMD EPYC, Intel Xeon).", "energies of bare slabs, with their faces cut and relaxed, in the learned potential PET-MAD with D3 (126 atoms): 101 s on 4 vCPUs (Intel Xeon).", "HSE06 band edges of ZnGa₂O₄, at listed points and over the zone, in our DFT code (14 atoms): 19 s on 16 vCPUs (AMD EPYC).", "HSE06 band edges of KTbS₂, at listed points and over the zone, in our DFT code (4 atoms): 11 s on 16 vCPUs (AMD EPYC)."]}